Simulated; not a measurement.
{"formula": "Y4PtSn8", "space_group": "Pmm2", "property": "orbital make-up of the electronic states", "method": {"name": "r²SCAN, with Löwdin's projections of the states", "program": "our DFT code", "known_error": "In our tests on 61 crystals, our DFT code and VASP agreed within 0.05 eV on a centre and 1 point on a share nine times in ten, but another choice of orbitals often changes a share by 10 to 60% of itself, and typically moves a centre by 0.1 eV, or by 0.3 for an early metal's d and 0.7 for a metal's p."}, "notes": ["Our DFT code projects the states on free atoms' orbitals, made orthogonal by Löwdin's method, and our own script averages over energy, so counts and shares are approximate.", "A shell's centre is the mean energy of the middle 80% of its filled states, over all its element's atoms, and its marks are the means around their 10% and 90% points. Its count includes its share of the bonds, so a formally empty shell has one too.", "Energies are from the Fermi level, and states are counted down to −12 eV, or −17 for Y 4d, Sn 5s and Sn 5p. A shell may have gaps between its marks, so its centre is a mean and needn't be a level. Weight in a distant band can pull a mark far out, and the centre too.", "Densities of states are of both spins, and are converged to about 5%, except beside narrow peaks and in dips. Those at the Fermi level are averaged over about 0.1 eV, so beside a steep edge they take in its tail.", "The rest of the states lies in shells that aren't named, such as most elements' outer s, or in no orbital, as between the atoms. Most metals' empty p shells aren't projected on, so their neighbours' counts and shares take in part of that weight.", "The d shell of Y is wide enough to take in part of the neighbours' states, so its weight in the filled states and at the Fermi level can be too high.", "These states are calculated without spin–orbit coupling, which would split Pt 5d and Sn 5p."], "values": {"filled_shells": {"Y 4d": {"electrons_per_atom": 2.2, "centre_eV": -2.19, "lower_mark_eV": -7.0, "upper_mark_eV": -0.4}, "Pt 5d": {"electrons_per_atom": 9.1, "centre_eV": -3.82, "lower_mark_eV": -5.4, "upper_mark_eV": -1.9}, "Sn 5s": {"electrons_per_atom": 1.4, "centre_eV": -7.41, "lower_mark_eV": -9.8, "upper_mark_eV": -2.9}, "Sn 5p": {"electrons_per_atom": 2.7, "centre_eV": -2.82, "lower_mark_eV": -7.0, "upper_mark_eV": -0.7}}, "states_at_the_fermi_level_per_eV_per_atom": 0.35, "mean_states_per_eV_per_atom_in_ranges_from_the_fermi_level": {"−1.5 to 0 eV": 0.57, "−0.3 to 0 eV": 0.38, "0 to 0.3 eV": 0.36, "0 to 1.5 eV": 0.37}, "shares_at_the_fermi_level_percent": {"Sn 5p": 45, "Y 4d": 40, "Sn 5s": 6, "Pt 5d": 5, "the rest": 4}, "states_at_the_fermi_level_per_eV_per_atom_of_its_element": {"Y 4d": 0.45, "Pt 5d": 0.21, "Sn 5s": 0.036, "Sn 5p": 0.26}}, "structure": {"cell": {"a": 4.351, "b": 4.387, "c": 17.465}, "sites": [["Y", "1a", 0, 0, 0], ["Y", "1b", 0, 0.5, 0.4827], ["Y", "1c", 0.5, 0, 0.1981], ["Y", "1d", 0.5, 0.5, 0.7009], ["Pt", "1a", 0, 0, 0.7721], ["Sn", "1a", 0, 0, 0.3426], ["Sn", "1a", 0, 0, 0.6251], ["Sn", "1b", 0, 0.5, 0.1608], ["Sn", "1b", 0, 0.5, 0.8617], ["Sn", "1c", 0.5, 0, 0.5161], ["Sn", "1c", 0.5, 0, 0.8631], ["Sn", "1d", 0.5, 0.5, 0.0473], ["Sn", "1d", 0.5, 0.5, 0.3368]], "relaxed_in": "r²SCAN", "starting_structure": "a guess, made by putting other elements into a known structure and scaling its cell"}, "ground_state": {"method": "r²SCAN", "program": "our DFT code", "energy_above_hull_meV_per_atom": 52, "magnetic_order": "none"}, "notes_on_the_results": {"notes": ["Within 1.5 eV of the Fermi level the density of states, per eV and atom and averaged over about 0.1 eV, is highest (0.72) at the lower end of that range. Within 1.5 eV of the Fermi level it is lowest (0.26) at +0.80 eV."]}, "run_times": {"this_property": ["Our DFT code, r²SCAN single point with density of states (13 atoms, 192 k-points, 900-point k-mesh for the density of states): 76 s on 16 vCPUs (AMD EPYC)."]}}